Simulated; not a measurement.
{"material": "F-43m ZnTe(110) on C2/c Y₂SiO₅(10-1)", "family": "junctions of semiconductors and insulators", "design": {"substrate": "Y2SiO5", "film": "ZnTe", "fit": 1}, "method": "One abrupt interface between two stoichiometric slabs in vacuum, at 0 K, with the film strained to the substrate. Indices are on the axes of each space group's standard setting. Each crystal was relaxed beforehand in r²SCAN+rVV10 in VASP. The learned potential PET-MAD ranked its faces and endings, and with D3 chose the arrangement, and but for magnetic metals and some other magnets set the film's thinning and inner displacements and each slab's far face, which DFT holds as they are. r²SCAN+rVV10 in our DFT code (PAW, 480 eV, dipole correction) relaxed up to 6 Å on each side of the interface, and the same atoms of each slab alone, for up to three pairs of endings. The values are those of the pair with the highest work of separation less the cost of its two cuts, which is the potential's less what the bare slabs gain in DFT. Band edges are those of the unstrained bulk crystals in HSE06, plus any spin–orbit shift from r²SCAN in VASP, lined up by the atoms' potentials in each slab's middle, and followed to the interface along any field there.", "check_against_measurements": {"summary": "The valence offsets were compared with published measurements on 103 pairs, whatever face was measured, and the conduction offsets on 40, many of them derived from measured gaps. They were 0.91 and 0.93 eV off (root mean square). Half of the valence offsets were within 0.38 eV, but 19 missed by over 1 eV, and the worst by 3.9 eV. Sorted afterwards, those with a face that is said to be made neutral by a partly filled plane, or with a warning of a field, did no better than predicting no change, and those with a gap of over 6 eV were about 1.2 eV off. The work and the dipole are unchecked. About a fifth of the library was added after this comparison: most of its magnets, ordered alloys and semimetals, every crystal of over 24 atoms, and those with Pr, Nd or a noble gas.", "properties": {"valence offset": {"bar": "missed, with a mean error in a change of 0.92 eV, against a bar of 0.35 and 1.76 for predicting no change", "least_change_taken_as_resolved": "0.95 eV"}, "conduction offset": {"bar": "missed, with a mean error in a change of 0.70 eV, against a bar of 0.35 and 1.42 for predicting no change", "least_change_taken_as_resolved": "0.95 eV"}}}, "known_limit": "Our DFT code often warns that a k-mesh, which is shifted off Γ, lacks the crystal's symmetry. For 107 bulk crystals with that warning, the HSE06 gaps were within 0.1 eV of VASP's. Its effect on the slabs is untested.", "warnings": ["Only those faces of Y₂SiO₅ that have small cells were tried, so it may have one of lower energy.", "Nothing tests how far the two crystals would react in time, or whether this interface could be grown. Other faces, endings or oxygen contents can give very different values."], "substrate": {"formula": "Y2SiO5", "space_group": "C2/c", "lattice_lengths_A": [14.412, 6.704, 10.377], "face": "(10-1)", "cells_in_the_ending": 1, "outer_planes_before_relaxing": "O₂, Y₂O₂ at 0.4 Å, Si₂O₂ at 1.2 Å, Y₂O₂ at 1.8 Å", "on_the_relaxed_bare_face": "each element's outermost atom lies at a depth of 0.0 Å for O, 0.6 Å for Y and 1.1 Å for Si", "hse06_gap_eV": 6.56, "r2scan_rvv10_gap_without_spin_orbit_coupling_eV": 5.42, "spin_orbit_coupling_included": true, "bare_ionisation_energy_eV": 7.17, "bare_electron_affinity_eV": 0.61}, "film": {"formula": "ZnTe", "space_group": "F-43m", "lattice_lengths_A": [6.085, 6.085, 6.085], "face": "(110)", "cells_in_the_ending": 1, "outer_planes_before_relaxing": "ZnTe, ZnTe at 2.2 Å", "on_the_relaxed_bare_face": "each element's outermost atom lies at a depth of 0.0 Å for Te and 0.7 Å for Zn", "note": "The lattice lengths are the unstrained crystal's, and the bare levels the strained film's.", "hse06_gap_eV": 2.03, "r2scan_rvv10_gap_without_spin_orbit_coupling_eV": 1.83, "spin_orbit_coupling_included": true, "bare_ionisation_energy_eV": 5.39, "bare_electron_affinity_eV": 3.35}, "fit": "6 cells of ZnTe(110) on 2 of Y₂SiO₅(10-1), with [001] along [101], in 167.4 Å² and 364 atoms; the film is strained by +3.9% and +2.6% in the plane and −1.8% along its normal", "values": {"valence_offset_eV": 3.12, "conduction_offset_eV": -1.41, "work_of_separation_J_per_m2": 0.71, "shortest_distance_across_A": 1.96, "interface_dipole_eV": 1.33, "alignment": "straddling (type I), with the lower conduction edge in ZnTe and the higher valence edge in ZnTe"}, "standard_errors": {}, "definitions": {"valence_offset_eV": "The film's valence edge less the substrate's.", "conduction_offset_eV": "The film's conduction edge less the substrate's.", "work_of_separation_J_per_m2": "The energy to part the interface into two relaxed slabs, with the film still strained.", "shortest_distance_across_A": "The shortest distance between an atom of the substrate and one of the film.", "interface_dipole_eV": "How far joining raises the film's levels against the substrate's, from where a common vacuum level puts them."}, "search": ["the learned potential PET-MAD, with D3's dispersion, relaxed 32 placings of 2 pairs of endings, and has a work of separation of 0.77 J/m² for this one", "Y₂SiO₅ ends, before relaxing and in one cell of its face, in O₂, Y₂O₂ at 0.4 Å, Si₂O₂ at 1.2 Å, Y₂O₂ at 1.8 Å", "ZnTe ends, before relaxing and in one cell of its face, in ZnTe, ZnTe at 2.2 Å"], "other_endings": ["in the same DFT with Y₂SiO₅ ending in O₄, Y₂ at 0.4 Å, Si₂O₂ at 1.0 Å, Y₂O₂ at 1.7 Å, which ranks 0.21 J/m² behind: valence offset +3.15 eV, conduction offset −1.38 eV, dipole +0.35 eV and work of separation 0.37 J/m², with a bare ionisation energy of 8.18 eV for Y₂SiO₅ and Zn–O nearest across (its joined cell's furthest atom, of O, moved 1.11 Å)"], "bonding": "shortest distance across 1.96 Å (Zn–O, the film's atom first); contacts within 1.17 times their covalent radii and 0.7 Å of both atoms' shortest: Zn–O 3.6 per nm² at 1.96–2.07 Å, Te–Y 7.2 per nm² at 3.07–3.81 Å", "structure": {"cell_A": [[0.0, 12.488, 0.0], [-13.408, 0.0, 0.0], [0.0, 0.0, 51.84]], "symbols": "O O O O Y Y Si Si O O Y Y O O O O O O O O Y Y O O Si Si Y Y O O O O O O O O Y Y Si Si O O Y Y O O O O O O O O Y Y O O Si Si Y Y O O O O O O O O Y Y Si Si O O Y Y O O O O O O O O Y Y O O Si Si Y Y O O O O O O O O Y Y Si Si O O Y Y O O O O O O O O Y Y O O Si Si Y Y O O O O O O O O Y Y Si Si O O Y Y O O O O O O O O Y Y O O Si Si Y Y O O O O O O O O Y Y Si Si O O Y Y O O O O O O O O Y Y O O Si Si Y Y O O O O O O O O Y Y Si Si O O Y Y O O O O O O O O Y Y O O Si Si Y Y O O O O O O O O Y Y Si Si O O Y Y O O O O O O O O Y Y O O Si Si Y Y O O O O Zn Te Zn Te Zn Te Zn Te Zn Te Zn Te Zn Te Zn Te Zn Te Zn Te Zn Te Zn Te Zn Te Zn Te Zn Te Zn Te Zn Te Zn Te Zn Te Zn Te Zn Te Zn Te Zn Te Zn Te Zn Te Zn Te Zn Te Zn Te Zn Te Zn Te Zn Te Zn Te Zn Te Zn Te Zn Te Zn Te Zn Te Zn Te Zn Te Zn Te Zn Te Zn Te Zn Te Zn Te Zn Te Zn Te Zn Te Zn Te Zn Te Zn Te Zn Te Zn Te Zn Te Zn Te", "substrate_atoms": 256, "positions_from_the_learned_potential_A": [[-0.6, 12.44, 6.8], [-2.76, 6.2, 6.8], [-5.33, 5.32, 7.24], [-4.73, 11.56, 7.24], [-2.55, 11.78, 7.38], [-0.8, 5.54, 7.39], [-3.92, 5.9, 7.87], [-6.14, 12.14, 7.87], [-0.7, 3.56, 7.99], [-2.65, 9.8, 8.0], [-4.81, 9.42, 8.5], [-5.24, 3.18, 8.5], [-3.49, 4.62, 8.81], [-13.27, 10.86, 8.82], [-4.24, 7.21, 8.81], [-5.81, 0.96, 8.81], [-2.33, 12.09, 9.52], [-1.03, 5.85, 9.53], [-3.4, 2.07, 9.64], [-6.66, 8.31, 9.64], [-1.61, 9.9, 9.92], [-1.74, 3.65, 9.92], [-6.09, 3.32, 10.43], [-3.96, 9.56, 10.43], [-2.77, 0.82, 10.47], [-0.58, 7.07, 10.48], [-4.15, 7.39, 11.1], [-5.91, 1.15, 11.1], [-1.47, 1.47, 11.23], [-1.88, 7.71, 11.24], [-6.22, 6.57, 11.6], [-3.84, 0.33, 11.59], [-3.78, 5.27, 11.84], [-6.27, 11.52, 11.84], [-1.94, 10.41, 12.24], [-1.41, 4.16, 12.24], [-5.86, 4.43, 12.31], [-4.2, 10.67, 12.31], [-0.61, 11.03, 12.98], [-2.74, 4.79, 12.98], [-4.0, 8.52, 13.05], [-6.06, 2.27, 13.05], [-1.64, 1.94, 13.53], [-1.71, 8.19, 13.53], [-6.7, 9.72, 13.72], [-3.36, 3.47, 13.72], [-0.98, 12.25, 13.98], [-2.37, 6.0, 13.98], [-5.72, 4.72, 14.56], [-4.33, 10.96, 14.56], [-0.01, 7.25, 14.81], [-3.34, 1.0, 14.81], [-5.06, 2.53, 15.0], [-4.99, 8.78, 15.0], [-2.7, 8.45, 15.48], [-0.65, 2.2, 15.48], [-6.09, 5.93, 15.56], [-3.96, 12.18, 15.56], [-0.85, 0.05, 16.23], [-2.5, 6.29, 16.23], [-4.77, 6.56, 16.3], [-5.29, 0.31, 16.3], [-2.91, 11.69, 16.7], [-0.44, 5.44, 16.7], [-0.44, 10.4, 16.9], [-2.91, 4.16, 16.9], [-5.29, 3.05, 17.3], [-4.77, 9.29, 17.3], [-2.5, 9.55, 17.38], [-0.85, 3.31, 17.38], [-3.96, 3.67, 18.05], [-6.09, 9.91, 18.05], [-0.65, 1.16, 18.12], [-2.7, 7.4, 18.12], [-4.99, 7.07, 18.6], [-5.06, 0.82, 18.6], [-3.34, 2.36, 18.79], [-0.01, 8.6, 18.79], [-4.33, 4.89, 19.04], [-5.72, 11.13, 19.04], [-2.37, 9.84, 19.63], [-0.98, 3.6, 19.63], [-3.36, 12.37, 19.88], [-6.7, 6.13, 19.88], [-1.71, 7.66, 20.07], [-1.64, 1.41, 20.07], [-6.06, 1.08, 20.55], [-4.0, 7.33, 20.55], [-2.74, 11.06, 20.62], [-0.61, 4.81, 20.62], [-4.17, 5.16, 21.3], [-5.89, 11.4, 21.3], [-1.42, 11.67, 21.37], [-1.93, 5.39, 21.41], [-6.25, 4.31, 21.73], [-3.81, 10.55, 21.73], [-3.89, 2.98, 22.13], [-6.17, 9.22, 22.12], [-1.83, 8.0, 22.34], [-1.53, 1.83, 22.41], [-5.98, 2.21, 22.48], [-4.07, 8.46, 22.48], [-0.62, 8.78, 23.09], [-2.75, 2.58, 23.19], [-3.97, 6.3, 23.2], [-6.09, 0.05, 23.2], [-1.66, 12.23, 23.7], [-1.68, 5.99, 23.84], [-6.81, 7.81, 24.38], [-3.25, 1.56, 24.38], [-1.17, 10.07, 23.85], [-2.22, 3.85, 24.01], [-6.19, 2.37, 24.76], [-3.87, 8.61, 24.77], [-13.19, 5.14, 24.7], [-3.51, 11.31, 24.55], [-5.2, 0.17, 25.16], [-4.86, 6.41, 25.16], [-2.77, 5.76, 25.81], [-0.51, 11.97, 25.46], [-6.32, 3.79, 25.55], [-3.74, 10.03, 25.56], [-0.45, 9.89, 25.93], [-2.85, 3.46, 26.12], [-4.9, 4.22, 26.21], [-5.16, 10.47, 26.21], [-2.53, 10.08, 26.67], [-0.82, 3.61, 26.65], [-7.3, 12.44, 6.8], [-9.46, 6.2, 6.8], [-12.03, 5.32, 7.24], [-11.43, 11.56, 7.24], [-9.26, 11.78, 7.38], [-7.5, 5.54, 7.39], [-10.62, 5.9, 7.87], [-12.84, 12.14, 7.87], [-7.41, 3.56, 7.99], [-9.35, 9.8, 8.0], [-11.52, 9.42, 8.5], [-11.95, 3.18, 8.5], [-10.19, 4.62, 8.81], [-6.56, 10.86, 8.82], [-10.94, 7.21, 8.81], [-12.51, 0.96, 8.81], [-9.03, 12.09, 9.52], [-7.73, 5.85, 9.53], [-10.1, 2.07, 9.64], [-13.36, 8.31, 9.64], [-8.31, 9.9, 9.92], [-8.45, 3.65, 9.92], [-12.8, 3.32, 10.43], [-10.67, 9.56, 10.43], [-9.48, 0.82, 10.47], [-7.29, 7.07, 10.48], [-10.85, 7.39, 11.1], [-12.61, 1.15, 11.1], [-8.17, 1.47, 11.23], [-8.59, 7.71, 11.24], [-12.93, 6.57, 11.6], [-10.54, 0.33, 11.59], [-10.49, 5.27, 11.84], [-12.98, 11.52, 11.84], [-8.64, 10.41, 12.24], [-8.12, 4.16, 12.24], [-12.56, 4.43, 12.31], [-10.9, 10.67, 12.31], [-7.32, 11.03, 12.98], [-9.44, 4.79, 12.98], [-10.7, 8.52, 13.05], [-12.76, 2.27, 13.05], [-8.35, 1.94, 13.53], [-8.41, 8.19, 13.53], [-13.4, 9.72, 13.72], [-10.06, 3.47, 13.72], [-7.69, 12.25, 13.98], [-9.07, 6.0, 13.98], [-12.43, 4.72, 14.56], [-11.04, 10.96, 14.56], [-6.71, 7.25, 14.81], [-10.05, 1.0, 14.81], [-11.77, 2.53, 15.0], [-11.7, 8.78, 15.0], [-9.41, 8.45, 15.48], [-7.35, 2.2, 15.48], [-12.8, 5.93, 15.56], [-10.67, 12.18, 15.56], [-7.55, 0.05, 16.23], [-9.21, 6.29, 16.23], [-11.47, 6.56, 16.3], [-11.99, 0.31, 16.3], [-9.62, 11.69, 16.7], [-7.14, 5.44, 16.7], [-7.14, 10.4, 16.9], [-9.62, 4.16, 16.9], [-11.99, 3.05, 17.3], [-11.47, 9.29, 17.3], [-9.21, 9.55, 17.38], [-7.55, 3.31, 17.38], [-10.67, 3.67, 18.05], [-12.8, 9.91, 18.05], [-7.35, 1.16, 18.12], [-9.41, 7.4, 18.12], [-11.7, 7.07, 18.6], [-11.77, 0.82, 18.6], [-10.05, 2.36, 18.79], [-6.71, 8.6, 18.79], [-11.04, 4.89, 19.04], [-12.43, 11.13, 19.04], [-9.07, 9.84, 19.63], [-7.69, 3.6, 19.63], [-10.06, 12.37, 19.88], [-13.4, 6.13, 19.88], [-8.41, 7.66, 20.07], [-8.35, 1.41, 20.07], [-12.76, 1.08, 20.55], [-10.7, 7.33, 20.55], [-9.44, 11.06, 20.62], [-7.32, 4.81, 20.62], [-10.9, 5.19, 21.3], [-12.56, 11.43, 21.3], [-8.13, 11.63, 21.41], [-8.64, 5.43, 21.37], [-12.95, 4.32, 21.74], [-10.52, 10.57, 21.73], [-10.56, 2.95, 22.01], [-12.9, 9.19, 22.01], [-8.52, 8.07, 22.41], [-8.23, 1.76, 22.34], [-12.64, 2.24, 22.48], [-10.82, 8.48, 22.48], [-7.31, 8.83, 23.19], [-9.44, 2.54, 23.09], [-10.78, 6.39, 23.17], [-12.69, 0.15, 23.17], [-8.38, 12.24, 23.84], [-8.39, 5.99, 23.7], [-0.13, 7.79, 24.29], [-9.92, 1.55, 24.29], [-7.83, 10.1, 24.01], [-8.89, 3.83, 23.85], [-12.5, 2.56, 24.82], [-10.96, 8.8, 24.82], [-6.54, 5.07, 24.55], [-10.28, 11.38, 24.7], [-11.93, 0.34, 25.22], [-11.54, 6.58, 25.22], [-9.55, 5.72, 25.46], [-7.28, 12.01, 25.81], [-12.98, 3.86, 25.7], [-10.48, 10.11, 25.7], [-7.2, 9.7, 26.12], [-9.6, 3.65, 25.93], [-11.65, 4.39, 26.57], [-11.81, 10.64, 26.57], [-9.23, 9.86, 26.65], [-7.52, 3.84, 26.67], [-7.26, 6.02, 44.35], [-9.49, 0.96, 45.04], [-9.49, 2.43, 42.85], [-7.26, 3.93, 42.79], [-7.26, 11.8, 40.67], [-9.49, 0.83, 40.7], [-9.49, 2.43, 38.58], [-7.26, 3.94, 38.58], [-7.26, 5.55, 36.47], [-9.49, 0.82, 36.47], [-9.49, 2.43, 34.35], [-7.26, 3.94, 34.35], [-7.25, 5.55, 32.25], [-9.49, 0.79, 32.27], [-9.57, 2.44, 30.23], [-7.26, 3.82, 30.23], [-7.42, 5.32, 28.11], [-9.72, 1.05, 27.97], [-7.26, 12.26, 44.35], [-9.49, 7.2, 45.04], [-9.49, 8.67, 42.85], [-7.26, 10.18, 42.79], [-7.26, 5.56, 40.67], [-9.49, 7.07, 40.7], [-9.49, 8.67, 38.58], [-7.26, 10.18, 38.58], [-7.26, 11.79, 36.47], [-9.49, 7.06, 36.47], [-9.49, 8.67, 34.35], [-7.26, 10.18, 34.35], [-7.24, 11.77, 32.16], [-9.46, 7.06, 32.27], [-9.38, 8.61, 30.11], [-7.3, 10.35, 29.86], [-7.31, 0.09, 27.69], [-9.51, 6.98, 28.08], [-11.73, 6.02, 44.35], [-0.56, 0.96, 45.04], [-0.56, 2.43, 42.85], [-11.73, 3.93, 42.79], [-11.73, 11.8, 40.67], [-0.55, 0.83, 40.7], [-0.55, 2.43, 38.58], [-11.73, 3.94, 38.58], [-11.73, 5.55, 36.47], [-0.56, 0.82, 36.47], [-0.55, 2.43, 34.35], [-11.73, 3.94, 34.35], [-11.71, 5.59, 32.29], [-0.59, 0.82, 32.27], [-0.66, 2.37, 30.11], [-11.83, 3.87, 30.28], [-11.69, 5.49, 28.31], [-0.52, 0.74, 28.09], [-11.73, 12.26, 44.35], [-0.56, 7.2, 45.04], [-0.56, 8.67, 42.85], [-11.73, 10.18, 42.79], [-11.73, 5.56, 40.67], [-0.55, 7.07, 40.7], [-0.55, 8.67, 38.58], [-11.73, 10.18, 38.58], [-11.73, 11.79, 36.47], [-0.56, 7.06, 36.47], [-0.55, 8.67, 34.35], [-11.73, 10.18, 34.35], [-11.74, 11.83, 32.29], [-0.56, 7.03, 32.27], [-0.48, 8.69, 30.23], [-11.63, 10.11, 30.29], [-11.76, 11.73, 28.31], [-0.32, 7.3, 27.97], [-2.79, 6.02, 44.35], [-5.02, 0.96, 45.04], [-5.02, 2.43, 42.85], [-2.79, 3.93, 42.79], [-2.79, 11.8, 40.67], [-5.02, 0.83, 40.7], [-5.02, 2.43, 38.58], [-2.79, 3.94, 38.58], [-2.79, 5.55, 36.47], [-5.02, 0.82, 36.47], [-5.02, 2.43, 34.35], [-2.79, 3.94, 34.35], [-2.8, 5.52, 32.16], [-5.0, 0.83, 32.23], [-4.9, 2.55, 30.2], [-2.75, 4.11, 29.86], [-2.74, 6.33, 27.69], [-4.71, 0.92, 28.09], [-2.79, 12.26, 44.35], [-5.02, 7.2, 45.04], [-5.02, 8.67, 42.85], [-2.79, 10.18, 42.79], [-2.79, 5.56, 40.67], [-5.02, 7.07, 40.7], [-5.02, 8.67, 38.58], [-2.79, 10.18, 38.58], [-2.79, 11.79, 36.47], [-5.02, 7.06, 36.47], [-5.02, 8.67, 34.35], [-2.79, 10.18, 34.35], [-2.79, 11.79, 32.25], [-5.05, 7.07, 32.23], [-5.15, 8.8, 30.2], [-2.79, 10.07, 30.23], [-2.63, 11.57, 28.1], [-5.34, 7.16, 28.09]], "relaxed_positions_A": [[-0.6, 12.44, 6.8], [-2.76, 6.2, 6.8], [-5.33, 5.32, 7.24], [-4.73, 11.56, 7.24], [-2.55, 11.78, 7.38], [-0.8, 5.54, 7.39], [-3.92, 5.9, 7.87], [-6.14, 12.14, 7.87], [-0.7, 3.56, 7.99], [-2.65, 9.8, 8.0], [-4.81, 9.42, 8.5], [-5.24, 3.18, 8.5], [-3.49, 4.62, 8.81], [-13.27, 10.86, 8.82], [-4.24, 7.21, 8.81], [-5.81, 0.96, 8.81], [-2.33, 12.09, 9.52], [-1.03, 5.85, 9.53], [-3.4, 2.07, 9.64], [-6.66, 8.31, 9.64], [-1.61, 9.9, 9.92], [-1.74, 3.65, 9.92], [-6.09, 3.32, 10.43], [-3.96, 9.56, 10.43], [-2.77, 0.82, 10.47], [-0.58, 7.07, 10.48], [-4.15, 7.39, 11.1], [-5.91, 1.15, 11.1], [-1.47, 1.47, 11.23], [-1.88, 7.71, 11.24], [-6.22, 6.57, 11.6], [-3.84, 0.33, 11.59], [-3.78, 5.27, 11.84], [-6.27, 11.52, 11.84], [-1.94, 10.41, 12.24], [-1.41, 4.16, 12.24], [-5.86, 4.43, 12.31], [-4.2, 10.67, 12.31], [-0.61, 11.03, 12.98], [-2.74, 4.79, 12.98], [-4.0, 8.52, 13.05], [-6.06, 2.27, 13.05], [-1.64, 1.94, 13.53], [-1.71, 8.19, 13.53], [-6.7, 9.72, 13.72], [-3.36, 3.47, 13.72], [-0.98, 12.25, 13.98], [-2.37, 6.0, 13.98], [-5.72, 4.72, 14.56], [-4.33, 10.96, 14.56], [-0.01, 7.25, 14.81], [-3.34, 1.0, 14.81], [-5.06, 2.53, 15.0], [-4.99, 8.78, 15.0], [-2.7, 8.45, 15.48], [-0.65, 2.2, 15.48], [-6.09, 5.93, 15.56], [-3.96, 12.18, 15.56], [-0.85, 0.05, 16.23], [-2.5, 6.29, 16.23], [-4.77, 6.56, 16.3], [-5.29, 0.31, 16.3], [-2.91, 11.69, 16.7], [-0.44, 5.44, 16.7], [-0.44, 10.4, 16.9], [-2.91, 4.16, 16.9], [-5.29, 3.05, 17.3], [-4.77, 9.29, 17.3], [-2.5, 9.55, 17.38], [-0.85, 3.31, 17.38], [-3.96, 3.67, 18.05], [-6.09, 9.91, 18.05], [-0.65, 1.16, 18.12], [-2.7, 7.4, 18.12], [-4.99, 7.07, 18.6], [-5.06, 0.82, 18.6], [-3.34, 2.36, 18.79], [-0.01, 8.6, 18.79], [-4.33, 4.89, 19.04], [-5.72, 11.13, 19.04], [-2.37, 9.84, 19.63], [-0.98, 3.6, 19.63], [-3.36, 12.37, 19.88], [-6.7, 6.13, 19.88], [-1.71, 7.66, 20.07], [-1.64, 1.41, 20.07], [-6.06, 1.08, 20.55], [-4.0, 7.33, 20.55], [-2.74, 11.06, 20.62], [-0.61, 4.81, 20.62], [-4.17, 5.16, 21.31], [-5.89, 11.41, 21.31], [-1.41, 11.68, 21.36], [-1.93, 5.4, 21.4], [-6.24, 4.31, 21.72], [-3.81, 10.55, 21.72], [-3.88, 2.97, 22.09], [-6.18, 9.21, 22.09], [-1.84, 8.01, 22.33], [-1.52, 1.83, 22.4], [-5.97, 2.21, 22.49], [-4.08, 8.46, 22.49], [-0.62, 8.79, 23.07], [-2.75, 2.59, 23.18], [-3.97, 6.3, 23.2], [-6.08, 0.06, 23.2], [-1.67, 12.23, 23.7], [-1.68, 6.0, 23.85], [-6.79, 7.81, 24.35], [-3.27, 1.56, 24.35], [-1.16, 10.08, 23.84], [-2.23, 3.86, 24.0], [-6.19, 2.36, 24.77], [-3.86, 8.61, 24.77], [-13.2, 5.14, 24.7], [-3.51, 11.3, 24.54], [-5.19, 0.16, 25.16], [-4.86, 6.4, 25.16], [-2.77, 5.77, 25.81], [-0.51, 11.98, 25.45], [-6.32, 3.79, 25.56], [-3.73, 10.03, 25.56], [-0.44, 9.9, 25.93], [-2.87, 3.45, 26.11], [-4.91, 4.23, 26.21], [-5.15, 10.47, 26.22], [-2.52, 10.09, 26.67], [-0.83, 3.6, 26.63], [-7.3, 12.44, 6.8], [-9.46, 6.2, 6.8], [-12.03, 5.32, 7.24], [-11.43, 11.56, 7.24], [-9.26, 11.78, 7.38], [-7.5, 5.54, 7.39], [-10.62, 5.9, 7.87], [-12.84, 12.14, 7.87], [-7.41, 3.56, 7.99], [-9.35, 9.8, 8.0], [-11.52, 9.42, 8.5], [-11.95, 3.18, 8.5], [-10.19, 4.62, 8.81], [-6.56, 10.86, 8.82], [-10.94, 7.21, 8.81], [-12.51, 0.96, 8.81], [-9.03, 12.09, 9.52], [-7.73, 5.85, 9.53], [-10.1, 2.07, 9.64], [-13.36, 8.31, 9.64], [-8.31, 9.9, 9.92], [-8.45, 3.65, 9.92], [-12.8, 3.32, 10.43], [-10.67, 9.56, 10.43], [-9.48, 0.82, 10.47], [-7.29, 7.07, 10.48], [-10.85, 7.39, 11.1], [-12.61, 1.15, 11.1], [-8.17, 1.47, 11.23], [-8.59, 7.71, 11.24], [-12.93, 6.57, 11.6], [-10.54, 0.33, 11.59], [-10.49, 5.27, 11.84], [-12.98, 11.52, 11.84], [-8.64, 10.41, 12.24], [-8.12, 4.16, 12.24], [-12.56, 4.43, 12.31], [-10.9, 10.67, 12.31], [-7.32, 11.03, 12.98], [-9.44, 4.79, 12.98], [-10.7, 8.52, 13.05], [-12.76, 2.27, 13.05], [-8.35, 1.94, 13.53], [-8.41, 8.19, 13.53], [-13.4, 9.72, 13.72], [-10.06, 3.47, 13.72], [-7.69, 12.25, 13.98], [-9.07, 6.0, 13.98], [-12.43, 4.72, 14.56], [-11.04, 10.96, 14.56], [-6.71, 7.25, 14.81], [-10.05, 1.0, 14.81], [-11.77, 2.53, 15.0], [-11.7, 8.78, 15.0], [-9.41, 8.45, 15.48], [-7.35, 2.2, 15.48], [-12.8, 5.93, 15.56], [-10.67, 12.18, 15.56], [-7.55, 0.05, 16.23], [-9.21, 6.29, 16.23], [-11.47, 6.56, 16.3], [-11.99, 0.31, 16.3], [-9.62, 11.69, 16.7], [-7.14, 5.44, 16.7], [-7.14, 10.4, 16.9], [-9.62, 4.16, 16.9], [-11.99, 3.05, 17.3], [-11.47, 9.29, 17.3], [-9.21, 9.55, 17.38], [-7.55, 3.31, 17.38], [-10.67, 3.67, 18.05], [-12.8, 9.91, 18.05], [-7.35, 1.16, 18.12], [-9.41, 7.4, 18.12], [-11.7, 7.07, 18.6], [-11.77, 0.82, 18.6], [-10.05, 2.36, 18.79], [-6.71, 8.6, 18.79], [-11.04, 4.89, 19.04], [-12.43, 11.13, 19.04], [-9.07, 9.84, 19.63], [-7.69, 3.6, 19.63], [-10.06, 12.37, 19.88], [-13.4, 6.13, 19.88], [-8.41, 7.66, 20.07], [-8.35, 1.41, 20.07], [-12.76, 1.08, 20.55], [-10.7, 7.33, 20.55], [-9.44, 11.06, 20.62], [-7.32, 4.81, 20.62], [-10.9, 5.19, 21.31], [-12.56, 11.44, 21.31], [-8.13, 11.64, 21.4], [-8.64, 5.43, 21.36], [-12.94, 4.32, 21.73], [-10.52, 10.56, 21.73], [-10.55, 2.95, 21.99], [-12.91, 9.19, 21.99], [-8.54, 8.08, 22.4], [-8.21, 1.76, 22.33], [-12.63, 2.24, 22.48], [-10.83, 8.48, 22.48], [-7.31, 8.83, 23.18], [-9.43, 2.54, 23.08], [-10.78, 6.39, 23.17], [-12.68, 0.14, 23.17], [-8.37, 12.24, 23.85], [-8.39, 5.99, 23.7], [-0.12, 7.79, 24.26], [-9.93, 1.54, 24.27], [-7.82, 10.11, 24.0], [-8.89, 3.84, 23.84], [-12.48, 2.56, 24.82], [-10.98, 8.81, 24.82], [-6.55, 5.06, 24.54], [-10.27, 11.39, 24.69], [-11.92, 0.34, 25.22], [-11.54, 6.58, 25.22], [-9.55, 5.74, 25.45], [-7.28, 12.01, 25.81], [-12.98, 3.86, 25.7], [-10.48, 10.11, 25.7], [-7.19, 9.69, 26.11], [-9.61, 3.65, 25.93], [-11.66, 4.4, 26.57], [-11.8, 10.65, 26.57], [-9.22, 9.85, 26.63], [-7.53, 3.84, 26.67], [-7.26, 6.03, 44.36], [-9.49, 0.97, 45.05], [-9.49, 2.44, 42.86], [-7.26, 3.94, 42.8], [-7.26, 11.81, 40.68], [-9.49, 0.84, 40.71], [-9.49, 2.44, 38.59], [-7.26, 3.95, 38.59], [-7.26, 5.56, 36.48], [-9.49, 0.83, 36.48], [-9.49, 2.44, 34.36], [-7.26, 3.95, 34.36], [-7.25, 5.55, 32.26], [-9.49, 0.79, 32.28], [-9.56, 2.43, 30.23], [-7.25, 3.83, 30.23], [-7.41, 5.32, 28.11], [-9.72, 1.04, 27.97], [-7.26, 12.27, 44.36], [-9.49, 7.21, 45.05], [-9.49, 8.68, 42.86], [-7.26, 10.19, 42.8], [-7.26, 5.57, 40.68], [-9.49, 7.08, 40.71], [-9.49, 8.68, 38.59], [-7.26, 10.19, 38.59], [-7.26, 11.8, 36.48], [-9.49, 7.07, 36.48], [-9.49, 8.68, 34.36], [-7.26, 10.19, 34.36], [-7.25, 11.77, 32.17], [-9.46, 7.07, 32.28], [-9.37, 8.62, 30.13], [-7.3, 10.37, 29.86], [-7.3, 0.08, 27.69], [-9.52, 6.95, 28.12], [-11.73, 6.03, 44.36], [-0.56, 0.97, 45.05], [-0.55, 2.44, 42.86], [-11.73, 3.94, 42.8], [-11.73, 11.81, 40.68], [-0.55, 0.84, 40.71], [-0.55, 2.44, 38.59], [-11.73, 3.95, 38.59], [-11.73, 5.56, 36.48], [-0.55, 0.83, 36.48], [-0.55, 2.44, 34.36], [-11.73, 3.95, 34.36], [-11.71, 5.59, 32.29], [-0.59, 0.82, 32.28], [-0.68, 2.37, 30.13], [-11.83, 3.85, 30.3], [-11.7, 5.47, 28.33], [-0.52, 0.71, 28.12], [-11.73, 12.27, 44.36], [-0.56, 7.21, 45.05], [-0.55, 8.68, 42.86], [-11.73, 10.19, 42.8], [-11.73, 5.57, 40.68], [-0.55, 7.08, 40.71], [-0.55, 8.68, 38.59], [-11.73, 10.19, 38.59], [-11.73, 11.8, 36.48], [-0.55, 7.07, 36.48], [-0.55, 8.68, 34.36], [-11.73, 10.19, 34.36], [-11.75, 11.83, 32.29], [-0.55, 7.04, 32.28], [-0.49, 8.68, 30.23], [-11.63, 10.1, 30.3], [-11.75, 11.72, 28.33], [-0.32, 7.29, 27.96], [-2.79, 6.03, 44.36], [-5.02, 0.97, 45.05], [-5.02, 2.44, 42.86], [-2.79, 3.94, 42.8], [-2.79, 11.81, 40.68], [-5.02, 0.84, 40.71], [-5.02, 2.44, 38.59], [-2.79, 3.95, 38.59], [-2.79, 5.56, 36.48], [-5.02, 0.83, 36.48], [-5.02, 2.44, 34.36], [-2.79, 3.95, 34.36], [-2.8, 5.53, 32.17], [-5.0, 0.84, 32.23], [-4.88, 2.56, 30.21], [-2.75, 4.13, 29.86], [-2.75, 6.33, 27.69], [-4.71, 0.93, 28.09], [-2.79, 12.27, 44.36], [-5.02, 7.21, 45.05], [-5.02, 8.68, 42.86], [-2.79, 10.19, 42.8], [-2.79, 5.57, 40.68], [-5.02, 7.08, 40.71], [-5.02, 8.68, 38.59], [-2.79, 10.19, 38.59], [-2.79, 11.8, 36.48], [-5.02, 7.07, 36.48], [-5.02, 8.68, 34.36], [-2.79, 10.19, 34.36], [-2.79, 11.79, 32.26], [-5.05, 7.08, 32.23], [-5.16, 8.81, 30.21], [-2.79, 10.07, 30.23], [-2.64, 11.57, 28.11], [-5.34, 7.17, 28.09]], "largest_force_eV_per_A": 0.061}, "run_times": ["structure search with the learned potential PET-MAD and D3 (364 atoms): 1,323 s on 16 vCPUs (AMD EPYC).", "r²SCAN+rVV10 potentials and edges of a bulk crystal in our DFT code, 2 runs (2 to 32 atoms): 4 to 22 s each on 16 vCPUs (AMD EPYC, Intel Xeon).", "HSE06 band edges of a bulk crystal in our DFT code (32 atoms): 7 s on 60 vCPUs (AMD EPYC).", "HSE06 band edges of a bulk crystal in our DFT code (2 atoms): 26 s on 16 vCPUs (Intel Xeon).", "r²SCAN+rVV10 relaxation of a slab in our DFT code, 2 runs (364 atoms): 865 to 1,665 s each on 60 vCPUs (Intel Xeon).", "r²SCAN+rVV10 single point of a slab in our DFT code, 2 runs (364 atoms): 295 to 363 s each on 60 vCPUs (Intel Xeon).", "r²SCAN+rVV10 relaxation of a slab in our DFT code, 3 runs (108 to 256 atoms): 133 to 326 s each on 16 vCPUs (AMD EPYC, Intel Xeon).", "r²SCAN+rVV10 single point of a slab in our DFT code, 3 runs (108 to 256 atoms): 63 to 204 s each on 16 vCPUs (AMD EPYC)."]}